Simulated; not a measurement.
{"film": "amorphous In–Ga–Zn oxide (In:Ga:Zn = 3:1:1)", "defect": "one F in place of an O", "series": "F atoms in place of O in amorphous In–Ga–Zn oxide (In:Ga:Zn = 3:1:1), from site to site", "method": "Plane-wave PAW DFT in our DFT code, at the one k-point (¼, ¼, ¼) and at the film's own fixed lattice. r²SCAN found the structures, with the middle of a smooth cutoff at 330 eV in the searches and then at 540 eV. HSE06, DD-PBE0 and HISS are single points at those structures, at 510 eV. DD-PBE0 has 1/ε∞ = 0.26 of exact exchange, by the film's calculated ε∞, and HISS is a double range-separated hybrid. An even number of electrons was relaxed without spin, and then tested for a lower magnetic state in r²SCAN, but not in the hybrids. \"HSE06, relaxed\" is no single point, but has each structure converged again in HSE06. At each charge DFT relaxed starting structures about the site. Where a first round of those gave a form of the wanted sort, with an even number of electrons, a learned potential proposed more. The lowest form of that sort was taken, which needn't be the lowest in the cell. Where hops were searched, it then settled, step by step, into any lower minimum that it reaches with its charge kept, either over less than 0.2 eV or, if that minimum is no hop away, by a way no higher than its lowest hop. The film wasn't annealed about it. At +1 it's the ion F⁻ at the chosen O's site, or within 2.5 Å of it. At −1, r²SCAN searched for a form that traps two further electrons on metals, of which one lies within 4.2 Å of that site or of the ion. Where there is none, or the level (+1/−1) lies over the conduction edge, it's a shallow donor as far as this search shows, and any such trap is at most metastable. Its starts had the ion at or beside its site, so that form and level are for an ion that has had no time to diffuse away. Parting into a neutral vacancy and a distant ion is often lower, and is estimated apart, where both were calculated. That adds the vacancy's formation energy to that of the added ion that is its cell's lowest in r²SCAN, with no interaction or barrier. Charge 0 wasn't searched, since all three traps of one electron that we tested gave it to the band in a larger cell. A hop moves the defect by over 1.5 Å, or changes which anions are bonded to each other. It keeps its charge all the way, and in r²SCAN has a barrier back of at least 0.15 eV. Ways on which the charge leaves for a band weren't aimed at, and don't count. A move of under 2.5 Å counts only if the ion both loses a metal and gains one. Changing places with an O was hardly searched. A hop may only cross the void that it's in, and leaving that can take several times as much, so the lowest doesn't show how mobile it is. Its hops were aimed at places between the film's atoms. Most leave its own site vacant, though an O may move in. Those by way of a second vacancy, which may be far lower, weren't searched. A hop's barrier is r²SCAN's highest saddle over the start, with no zero-point energy or correction for images. Where it has several, those within 0.1 eV of that one were tested too, and some lower ones, as where its prefactor is large. Its rate adds the waiting time over any of them that lengthens the wait by a quarter or more in some method. An untested one may still be the slowest. A rate is along that one way, and counts no time in any minimum but the start. A hop's end may fall further. A single hop may be undone, so these aren't the activation energies of diffusion. Climbing-image nudged elastic bands (NEBs) ran towards the likeliest neighbouring minima. A saddle was sought at each hump, and any that converged was relaxed down both sides, until saddles, or NEBs with no hump, joined the two ends, or a few rounds had run. The lowest hops found are given, with each sort of end in turn. Rates are from harmonic transition-state theory with quantum modes and no thermal expansion, times Skodje and Truhlar's tunnelling factor for a parabolic barrier. A prefactor is one saddle's rate divided by exp(−barrier/kT), so it includes the zero-point energy, which the barrier leaves out. Every method's rate has r²SCAN's prefactor, in which any other mode within 15 cm⁻¹ of zero counts as 15. The modes are the whole cell's, at the lower cutoff. Structures and charges are r²SCAN's. A way that was still unjoined after a few rounds of NEBs was dropped, unless those put it under every joined hop, in which case more were run. In, Ga and Zn count as bonded to O, F or N within 2.65, 2.35 and 2.5 Å, and to Cl within 0.35 more. Two anions are bonded within 2.1 Å, or 2.3 with Cl. A metal's count of O leaves out an added O₂. Its bond to O is broken or made if it passes that length by 0.15 Å on both sides.", "film's_making": "The film is modelled by 8 cubic, periodic and stoichiometric cells of 168 atoms, with no surface and no hydrogen of their own. A learned potential cooled each from a melt, at 10 K/ps from 1,900 to 700 K, at no pressure. r²SCAN relaxed the cells to zero pressure, though a cube keeps a shear stress of about 1 GPa, and aged them: it put a vacancy (neutral, and +2) or a proton at each O, or a hydride beside each metal atom, relaxed, undid that and relaxed again, and kept any form that was over 0.04 eV lower with no O–O or metal–metal bond. A wider search can still find lower ones. A sputtered or ALD film isn't made so, and its structure may differ.", "known_errors": "At 14 sites of seven such defects in two compositions, r²SCAN's search was repeated with about twice the starts and paths. Two, of F and Cl in an O's place, found lower starts and hadn't ended. Of the others' 14 lowest barriers, eight stayed within 0.05 eV, and six fell, by 3 to 23%, so a lower hop is often missed. Converged again in cells four times as large, in r²SCAN at the lower cutoff, 13 barriers moved by 0.06 eV (root mean square; 4% of their mean), and one of them by about 20%. Another, which moves 26 atoms, didn't converge there. At the same structures, 94 r²SCAN barriers, none of them O₂'s, differed in VASP by 0.05 eV (root mean square; 4% of their mean), and the oxide ion's by 9%. Against the RPA at the same structures, 131 barriers of F, Cl, N₂ and the oxide ion differed by 8% in r²SCAN, 4% in HSE06, 5% in DD-PBE0 and 14% in HISS (root mean squares, over their mean of 1.3 eV). These defects' prefactors weren't tested, and nor was the harmonic approximation.", "lab_check": "We know of no measured barrier or rate that is surely this defect's, so these values are unchecked.", "cell": {"atoms": "In42 Ga14 Zn14 O98", "side_Å": 12.91, "film's_density_g/cm³": 6.27}, "site": "cell 7, site 113 (In2Ga), an O that was chosen at random, apart from its cell's others", "charges": [{"charge": "+1", "start": {"it_is": "a fluoride ion", "its_anions": [{"atom": "F", "its_metals_(and_how_many_O_each_has)": "Ga at 1.90 Å (4 O), In at 2.18 Å (4 O), In at 2.53 Å (5 O)", "Bader_charge_e": -0.78}]}, "search": "18 relaxations at neighbouring places, 17 NEBs and 18 saddles, some of which may be the same", "hops": [{"hop": "F moves to another place", "its_move_Å": 2.5, "its_metals": {"kept": "In", "lost": "InGa", "gained": "Zn"}, "from_its_site_at_the_start_and_the_end_Å": [0.1, 2.6], "an_O_ends_within_1_Å_of_where_it_was": false, "saddles_on_the_way": 1, "film's_change": {"furthest_move": "F by 2.50 Å", "move_over_0.5_Å": "1 F, 10 O, 2 Zn and 1 In", "bonds_broken": "5 In–O, 1 Ga–O and 3 Zn–O", "bonds_made": "5 In–O and 2 Zn–O"}, "saddle": {"its_unstable_mode_moves_most": "F", "its_anions": [{"atom": "F", "its_metals_(and_how_many_O_each_has)": "Zn at 2.00 Å (3 O), In at 2.08 Å (4 O)", "Bader_charge_e": -0.79}], "atoms_within_3.5_Å_of_the_moving_F_xyz": "F 0.00 0.00 0.00; Zn -1.00 -1.22 1.24; In 0.57 2.00 0.02; O -0.22 -2.08 -1.29; O 1.30 1.37 2.04; O -1.28 2.42 0.61; O 0.63 -2.19 1.67; O 2.07 1.54 -1.38; O -1.19 0.10 2.69; O 2.63 -1.52 -0.06; In 2.16 -0.73 2.05; Ga 2.72 -0.19 -1.42; Zn -2.44 1.34 1.66; Ga 0.29 -1.62 -2.97", "imaginary_wavenumber_cm⁻¹": 52}, "end": {"it_is": "a fluoride ion", "its_anions": [{"atom": "F", "its_metals_(and_how_many_O_each_has)": "Zn at 2.02 Å (3 O), In at 2.12 Å (5 O)", "Bader_charge_e": -0.79}]}, "end_over_the_start_eV": {"r²SCAN": 0.85, "HSE06": 0.71, "DD-PBE0": 0.7, "HISS": 0.51, "HSE06, relaxed": 0.73}, "barrier_eV": {"r²SCAN": 1.08, "HSE06": 1.0, "DD-PBE0": 0.99, "HISS": 0.9, "HSE06, relaxed": 1.01}, "barrier's_range_across_methods": {"eV": 0.18, "percent_of_their_mean": 18}, "zero-point_change_eV": 0.04, "rates": {"100 °C": {"prefactor_THz": 2.0, "log10_of_the_rate_per_second": {"r²SCAN": -2.2, "HSE06": -1.2, "DD-PBE0": -1.0, "HISS": 0.2, "HSE06, relaxed": -1.4}, "range_in_decades": 2.4}, "250 °C": {"prefactor_THz": 2.6, "log10_of_the_rate_per_second": {"r²SCAN": 2.1, "HSE06": 2.8, "DD-PBE0": 2.9, "HISS": 3.8, "HSE06, relaxed": 2.7}, "range_in_decades": 1.7}, "400 °C": {"prefactor_THz": 3.0, "log10_of_the_rate_per_second": {"r²SCAN": 4.4, "HSE06": 5.0, "DD-PBE0": 5.1, "HISS": 5.8, "HSE06, relaxed": 4.9}, "range_in_decades": 1.3}}, "notes": ["Much of the cell rearranges on the way, so its barrier and prefactor may depend strongly on the cell's size."]}], "barriers_of_the_other_hops_that_were_found,_in_r²SCAN_at_the_lower_cutoff_eV": [1.67, 2.69, 2.8], "notes": ["r²SCAN's search also met a minimum 0.27 eV under the start, with the defect 3.1 Å away and 4 of the atoms moved by over 0.5 Å."]}], "note_on_the_runs": "A run of rough relaxations has up to four, with the time of all and the steps of the longest.", "run_times": ["rough r²SCAN relaxations of a search, in our DFT code, 5 runs (168 atoms): 418 to 868 s each on 4 vCPUs (AMD EPYC, Intel Xeon).", "rough r²SCAN bands, with their saddles and descents, in our DFT code, 17 runs (168 atoms): 337 to 6,188 s each on 4 vCPUs (AMD EPYC, Intel Xeon).", "r²SCAN saddle search and single point, in our DFT code (168 atoms): 430 s on 8 vCPUs (Intel Xeon).", "single points in HSE06, DD-PBE0, HISS, with the search for lower states, in our DFT code, 2 runs (168 atoms): 50 to 53 s each on one H100.", "HSE06 saddle search and single point, in our DFT code (168 atoms): 47 s on one H100.", "r²SCAN relaxation and single point, in our DFT code (168 atoms): 280 s on 8 vCPUs (AMD EPYC).", "HSE06 relaxation and single point, in our DFT code (168 atoms): 43 s on one H100.", "the whole cell's rough r²SCAN force constants, by finite differences, in our DFT code, 2 runs (168 atoms): 200 to 209 s each on one H100."]}